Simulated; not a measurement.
{"formula": "Sc4Pt9Al24", "space_group": "P-1", "property": "orbital make-up of the electronic states", "method": {"name": "r²SCAN, with Löwdin's projections of the states", "program": "our DFT code", "known_error": "In our tests on 61 crystals, our DFT code and VASP agreed within 0.05 eV on a centre and 1 point on a share nine times in ten, but another choice of orbitals often changes a share by 10 to 60% of itself, and typically moves a centre by 0.1 eV, or by 0.3 for an early metal's d and 0.7 for a metal's p."}, "notes": ["Our DFT code projects the states on free atoms' orbitals, made orthogonal by Löwdin's method, and our own script averages over energy, so counts and shares are approximate.", "A shell's centre is the mean energy of the middle 80% of its filled states, over all its element's atoms, and its marks are the means around their 10% and 90% points. Its count includes its share of the bonds, so a formally empty shell has one too.", "Energies are from the Fermi level, and states are counted down to −12 eV, or −17 for Sc 3d and Al 3p. A shell may have gaps between its marks, so its centre is a mean and needn't be a level. Weight in a distant band can pull a mark far out, and the centre too.", "Densities of states are of both spins, and are converged to about 5%, except beside narrow peaks and in dips. Those at the Fermi level are averaged over about 0.1 eV, so beside a steep edge they take in its tail.", "The rest of the states lies in shells that aren't named, such as most elements' outer s, or in no orbital, as between the atoms. Most metals' empty p shells aren't projected on, so their neighbours' counts and shares take in part of that weight.", "The d shell of Sc is wide enough to take in part of the neighbours' states, so its weight in the filled states and at the Fermi level can be too high.", "These states are calculated without spin–orbit coupling, which would split Pt 5d."], "values": {"filled_shells": {"Sc 3d": {"electrons_per_atom": 2.0, "centre_eV": -1.93, "lower_mark_eV": -5.8, "upper_mark_eV": -0.3}, "Pt 5d": {"electrons_per_atom": 9.0, "centre_eV": -4.69, "lower_mark_eV": -6.2, "upper_mark_eV": -2.9}, "Al 3p": {"electrons_per_atom": 2.2, "centre_eV": -3.92, "lower_mark_eV": -8.2, "upper_mark_eV": -0.8}}, "states_at_the_fermi_level_per_eV_per_atom": 0.21, "mean_states_per_eV_per_atom_in_ranges_from_the_fermi_level": {"−1.5 to 0 eV": 0.39, "−0.3 to 0 eV": 0.22, "0 to 0.3 eV": 0.16, "0 to 1.5 eV": 0.28}, "shares_at_the_fermi_level_percent": {"Al 3p": 46, "Sc 3d": 27, "Pt 5d": 11, "the rest": 16}, "states_at_the_fermi_level_per_eV_per_atom_of_its_element": {"Sc 3d": 0.52, "Pt 5d": 0.092, "Al 3p": 0.15}}, "structure": {"cell": {"a": 7.417, "b": 7.42, "c": 12.964, "alpha": 79.09, "beta": 84.51, "gamma": 60.08}, "sites": [["Sc", "2i", 0.0007, 0.7326, 0.8085], ["Sc", "2i", 0.3317, 0.0625, 0.8085], ["Pt", "1a", 0, 0, 0], ["Pt", "2i", 0.0086, 0.1117, 0.6395], ["Pt", "2i", 0.3247, 0.4542, 0.6381], ["Pt", "2i", 0.3285, 0.3285, -0.0001], ["Pt", "2i", 0.3334, 0.2043, 0.3605], ["Al", "2i", -0.0005, 0.8136, 0.5603], ["Al", "2i", 0.0033, 0.3526, 0.9425], ["Al", "2i", 0.0042, 0.5582, 0.3229], ["Al", "2i", 0.127, 0.8119, 0.1839], ["Al", "2i", 0.3299, 0.6865, 0.9502], ["Al", "2i", 0.3324, 0.5211, 0.4376], ["Al", "2i", 0.3333, 0.1465, 0.5602], ["Al", "2i", 0.3346, 0.8871, 0.3232], ["Al", "2i", 0.3336, 0.9841, 0.0574], ["Al", "2i", 0.3361, 0.3943, 0.1827], ["Al", "2i", 0.3374, 0.7703, 0.6758], ["Al", "2i", 0.4542, 0.3969, 0.8168]], "relaxed_in": "r²SCAN", "starting_structure": "a guess, made by putting other elements into another crystal's structure, and relaxing or resizing it with learned potentials"}, "ground_state": {"method": "r²SCAN", "program": "our DFT code", "energy_above_hull_meV_per_atom": 0, "magnetic_order": "none"}, "notes_on_the_results": {"notes": ["Within 1.5 eV of the Fermi level the density of states, per eV and atom and averaged over about 0.1 eV, is highest (0.60) at +1.40 eV. Within 1.5 eV of the Fermi level it is lowest (0.092) at +0.65 eV."]}, "run_times": {"this_property": ["Our DFT code, r²SCAN single point with density of states (37 atoms, 108 k-points, 660-point k-mesh for the density of states): 2.9 min on 16 vCPUs (AMD EPYC)."]}}